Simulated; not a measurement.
{"subject": "Diffusion of F along the Σ17 (530)[001] symmetric tilt boundary of Mo (bcc)", "series": ["Solutes and the host's own atoms diffusing along the Σ17 (530)[001] symmetric tilt boundary of Mo (bcc), in which the moving element changes", "Diffusion of F along grain boundaries of Mo (bcc), in which the boundary changes", "Diffusion of F along the Σ17 (530)[001] symmetric tilt boundary of metals, in which the host changes"], "method": "Plane-wave PAW r²SCAN, at a cutoff of 570 eV, with no spin–orbit coupling, zero-point energy, tunnelling or entropy. The periodic cell has 144 sites and one defect, 9.5 Å from its images. Its size is fixed, as are the atoms at its second boundary, 13.2 Å away. The perfect crystal's cell has 128 sites, and meshes that are about as dense. A learned potential proposed the defect's forms and the hops between them, some of several atoms at once, within about 4.5 Å of the boundary. An optimiser of ours then relaxed on r²SCAN's forces the forms that might be lowest, and the forms and saddles of the lowest routes, aiming at 0.03 eV/Å, on 4 k-points and with a Gaussian smearing of 0.25 eV. Those runs had no spin. Hops in which atoms pass from site to site in a ring round the cell were left out. Each relaxed hop was traced from end to end, in steps that move no atom by more than about 1 Å, so a short one may have no points but its ends and its top. No frequencies were calculated. Each energy is a single point on 25 k-points, with a search for lower electronic states, extrapolated from a smearing of 0.15 eV. There the program solves a few k-points and interpolates to the rest, and the search's trials take a coarser mesh. The other methods are such single points on r²SCAN's deciding structures, on 25 k-points, scaled to their own volume of Mo: PBEsol (510 eV, lengths × 0.9932) and RPBE (510 eV, lengths × 1.008). Lengths, charges and moments are r²SCAN's. A route is a chain of hops that carries F on without end, at least partly along the named direction, and its migration barrier is its highest point over that defect's lowest form. A guest and its vacancy or extra atom travel together, within about half the cell's width, so routes on which they part are left out. Each activation energy counts from the lowest state in its own cell, so where the boundary binds the mover it can have a higher one than the crystal and still carry more. An activation energy adds the cost of forming that defect from the lowest state of F in the same cell, with the host's atoms taken from or given to the perfect crystal.", "known_errors": "In random cases without a gap, a second search, twice as hard and on another potential, changed the easiest direction's value by 0.03 eV on average (2% of the mean value), and by over 0.1 eV in 4 of 32, and the other direction's by 0.02 eV on average (1% of the mean value), and by over 0.1 eV in 3 of 32. In tests, mostly of metals' grain boundaries, a new search in a cell of about twice the area changed the easiest direction's value by 0.15 eV on average (8% of the mean value), and by over 0.1 eV in 7 of 12, and the other direction's by 0.13 eV on average (6% of the mean value), and by over 0.1 eV in 3 of 11. One ordered boundary or interface at 0 K isn't a real one, which is more disordered and has many routes.", "lab_check": "This sort missed its lab check, of activation energies in metals. Differences between guests in one metal were off by 0.41 eV, or 148% of their measured size. Differences between metals' self-diffusion were off by 0.50 eV, or 54% of their measured size. Most guests' measurements are of the triple product, which includes segregation, and were compared with the route's top over the guest in the perfect crystal. The median of three of our higher-energy boundaries stood for a polycrystal. Each was taken in its easiest direction, though a real polycrystal needs the harder ones too.", "clean_boundary": {"method": "r²SCAN", "crystal": "bcc", "sigma": 17, "disorientation_deg": 28.07, "energy_J_m2": 2.053, "excess_volume_A": 0.22, "work_of_separation_J_m2": 4.55, "roomiest_hole_radius_A": 2.0, "roomiest_hole_radius_in_the_bulk_A": 1.76, "repeat_in_coincidence_cells": 1, "found_by": "A search of 2,924 trials on interatomic potentials, ranked by the learned PET-MAD, varied the grains' slide, the boundary's number of atoms and its repeat, at the crystal's composition. r²SCAN relaxed the lowest candidates, and this is the lowest of those that ended soundly, or the simplest that ties with it."}, "in_the_perfect_crystal": [{"defect": "F on a site", "searched": {"PET-MAD": {"starts": 5, "forms": 1}, "r²SCAN": {"forms": 1}}, "forms": [{"form": "A", "F": {"neighbours_A": {"Mo": [2.16, 2.32, 2.32, 2.33, 2.33]}, "next_atom_beyond_those_A": 3.35, "Voronoi_volume_A3": 14.7, "from_the_nearest_Mo_site_A": 1.08, "Bader_charge_e": -0.79}, "over_the_lowest_form_eV": {"r²SCAN": 0.0}}], "lowest_form_over_the_lowest_state_of_F_here_eV": {"r²SCAN": 0.0, "PBEsol": 0.0, "RPBE": 0.0}}, {"defect": "F in place of Mo, with one Mo vacancy", "not_calculated": "The learned potential put this defect's forms, and any routes that it found, over 1 eV above another's."}, {"defect": "F as an interstitial", "searched": {"PET-MAD": {"starts": 18, "forms": 1, "paths": 12}, "r²SCAN": {"forms": 1, "paths": 4}}, "forms": [{"form": "A", "F": {"neighbours_A": {"Mo": [2.03, 2.03, 2.03, 2.04]}, "next_atom_beyond_those_A": 2.9, "Voronoi_volume_A3": 11.0, "Bader_charge_e": -0.82}, "over_the_lowest_form_eV": {"r²SCAN": 0.0}}], "lowest_form_over_the_lowest_state_of_F_here_eV": {"r²SCAN": 0.35, "PBEsol": 0.41, "RPBE": 0.51}, "main_hops": [{"hop": 1, "between_forms": ["A", "A"], "atoms_that_move_A": [["F", 1.58]], "F_at_the_top": {"neighbours_A": {"Mo": [1.99, 1.99, 2.07, 2.35, 2.36]}, "next_atom_beyond_those_A": 2.78, "Voronoi_volume_A3": 11.0, "Bader_charge_e": -0.83}, "top_over_its_two_ends_eV": {"r²SCAN": [0.22, 0.22]}, "top_over_the_lowest_form_eV": {"r²SCAN": 0.22}}], "lowest_route_in_any_direction": {"hops_in_a_repeat": 2, "repeat_A": 3.15, "highest_hop": 1, "migration_barrier_eV": {"r²SCAN": 0.22, "PBEsol": 0.24, "RPBE": 0.21}}}], "at_the_boundary": [{"defect": "F on a site", "searched": {"PET-MAD": {"starts": 24, "forms": 10}, "r²SCAN": {"forms": 1}}, "forms": [{"form": "A", "F": {"height_A": 0.57, "neighbours_A": {"Mo": [2.2, 2.22, 2.31, 2.37]}, "next_atom_beyond_those_A": 2.87, "Voronoi_volume_A3": 15.2, "from_the_nearest_Mo_site_A": 0.9, "Bader_charge_e": -0.81}, "over_the_lowest_form_eV": {"r²SCAN": 0.0}}], "lowest_form_over_the_lowest_state_of_F_here_eV": {"r²SCAN": 0.03, "PBEsol": 0.02, "RPBE": 0.0}}, {"defect": "F in place of Mo, with one Mo vacancy", "not_calculated": "The learned potential put this defect's forms, and any routes that it found, over 1 eV above another's."}, {"defect": "F as an interstitial", "searched": {"PET-MAD": {"starts": 118, "forms": 31, "paths": 595}, "r²SCAN": {"forms": 10, "paths": 11, "further_tops_looked_at": 27}}, "forms": [{"form": "A", "F": {"height_A": 0.0, "neighbours_A": {"Mo": [2.1, 2.21, 2.22, 2.26, 2.37]}, "next_atom_beyond_those_A": 2.96, "Voronoi_volume_A3": 12.6, "Bader_charge_e": -0.82}, "over_the_lowest_form_eV": {"r²SCAN": 0.0}}, {"form": "B", "F": {"height_A": 0.94, "neighbours_A": {"Mo": [2.15, 2.16, 2.16, 2.3, 2.61]}, "next_atom_beyond_those_A": 3.07, "Voronoi_volume_A3": 13.7, "Bader_charge_e": -0.81}, "host_atoms_well_off_their_sites": 1, "over_the_lowest_form_eV": {"r²SCAN": 0.07}}, {"form": "C", "F": {"height_A": 0.17, "neighbours_A": {"Mo": [2.14, 2.16, 2.17, 2.3]}, "next_atom_beyond_those_A": 2.83, "Voronoi_volume_A3": 13.8, "Bader_charge_e": -0.81}, "host_atoms_well_off_their_sites": 1, "over_the_lowest_form_eV": {"r²SCAN": 0.09}}, {"form": "D", "F": {"height_A": 0.34, "neighbours_A": {"Mo": [2.17, 2.18, 2.24, 2.25]}, "next_atom_beyond_those_A": 2.6, "Voronoi_volume_A3": 13.6, "Bader_charge_e": -0.81}, "host_atoms_well_off_their_sites": 1, "over_the_lowest_form_eV": {"r²SCAN": 0.11}}, {"form": "E", "F": {"height_A": 1.05, "neighbours_A": {"Mo": [2.1, 2.23, 2.24, 2.25, 2.27]}, "next_atom_beyond_those_A": 3.0, "Voronoi_volume_A3": 12.4, "Bader_charge_e": -0.82}, "over_the_lowest_form_eV": {"r²SCAN": 0.13}}, {"form": "F", "F": {"height_A": 1.74, "neighbours_A": {"Mo": [2.15, 2.16, 2.2, 2.24, 2.31]}, "next_atom_beyond_those_A": 2.83, "Voronoi_volume_A3": 12.2, "Bader_charge_e": -0.82}, "host_atoms_well_off_their_sites": 1, "over_the_lowest_form_eV": {"r²SCAN": 0.52}}], "lowest_form_over_the_lowest_state_of_F_here_eV": {"r²SCAN": 0.0, "PBEsol": 0.0, "RPBE": 0.07}, "main_hops": [{"hop": 1, "between_forms": ["B", "D"], "atoms_that_move_A": [["F", 0.94]], "F_at_the_top": {"height_A": 0.34, "neighbours_A": {"Mo": [2.17, 2.18, 2.24, 2.25]}, "next_atom_beyond_those_A": 2.6, "Voronoi_volume_A3": 13.6, "Bader_charge_e": -0.81}, "top": "Its higher end, as no barrier was found between the two.", "top_over_its_two_ends_eV": {"r²SCAN": [0.05, 0.0]}, "top_over_the_lowest_form_eV": {"r²SCAN": 0.11}}, {"hop": 2, "between_forms": ["D", "A"], "atoms_that_move_A": [["Mo", 0.74]], "Mo_at_the_top": {"height_A": 0.28, "neighbours_A": {"F": [2.16], "Mo": [2.48, 2.7, 2.72, 2.73, 2.87]}, "next_atom_beyond_those_A": 2.92, "Voronoi_volume_A3": 15.6, "Bader_charge_e": 0.18}, "top_over_its_two_ends_eV": {"r²SCAN": [0.03, 0.15]}, "top_over_the_lowest_form_eV": {"r²SCAN": 0.15}}, {"hop": 3, "between_forms": ["A", "E"], "atoms_that_move_A": [["F", 1.75]], "F_at_the_top": {"height_A": 0.31, "neighbours_A": {"Mo": [2.17, 2.24, 2.25, 2.34, 2.38, 2.59, 2.68]}, "next_atom_beyond_those_A": 3.07, "Voronoi_volume_A3": 12.1, "Bader_charge_e": -0.83}, "top_over_its_two_ends_eV": {"r²SCAN": [0.58, 0.45]}, "top_over_the_lowest_form_eV": {"r²SCAN": 0.58}}, {"hop": 4, "between_forms": ["F", "B"], "atoms_that_move_A": [["F", 1.44]], "F_at_the_top": {"height_A": 1.41, "neighbours_A": {"Mo": [2.1, 2.14, 2.15]}, "next_atom_beyond_those_A": 2.44, "Voronoi_volume_A3": 13.1, "Bader_charge_e": -0.81}, "top_over_its_two_ends_eV": {"r²SCAN": [0.08, 0.53]}, "top_over_the_lowest_form_eV": {"r²SCAN": 0.6}}, {"hop": 5, "between_forms": ["E", "D"], "atoms_that_move_A": [["F", 2.19], ["Mo", 1.28]], "F_at_the_top": {"height_A": 0.57, "neighbours_A": {"Mo": [2.0, 2.01, 2.07]}, "next_atom_beyond_those_A": 2.87, "Voronoi_volume_A3": 14.1, "Bader_charge_e": -0.8}, "top_over_its_two_ends_eV": {"r²SCAN": [0.68, 0.69]}, "top_over_the_lowest_form_eV": {"r²SCAN": 0.8}}, {"hop": 6, "between_forms": ["A", "F"], "atoms_that_move_A": [["F", 3.9], ["Mo", 0.86]], "F_at_the_top": {"height_A": 0.56, "neighbours_A": {"Mo": [2.04, 2.05, 2.19, 2.29, 2.34]}, "next_atom_beyond_those_A": 3.2, "Voronoi_volume_A3": 12.5, "Bader_charge_e": -0.82}, "top_over_its_two_ends_eV": {"r²SCAN": [1.46, 0.94]}, "top_over_the_lowest_form_eV": {"r²SCAN": 1.46}}], "lowest_route_along_[001]": {"hops_in_a_repeat": 3, "repeat_A": {"[001]": 3.15, "[3-50]": 0.0}, "highest_hop": 5, "migration_barrier_eV": {"r²SCAN": 0.8, "PBEsol": 0.78, "RPBE": 0.68}}, "lowest_route_along_[3-50]": {"hops_in_a_repeat": 8, "repeat_A": {"[001]": 4.73, "[3-50]": 9.19}, "highest_hop": 6, "migration_barrier_eV": {"r²SCAN": 1.46, "PBEsol": 1.48, "RPBE": 1.39}}}], "result": {"in the perfect crystal": {"carried_in_r²SCAN_by": "F as an interstitial", "activation_energy_eV": {"r²SCAN": 0.57, "PBEsol": 0.65, "RPBE": 0.71}}, "along [001]": {"carried_in_r²SCAN_by": "F as an interstitial", "activation_energy_eV": {"r²SCAN": 0.8, "PBEsol": 0.78, "RPBE": 0.75}}, "along [3-50]": {"carried_in_r²SCAN_by": "F as an interstitial", "activation_energy_eV": {"r²SCAN": 1.46, "PBEsol": 1.48, "RPBE": 1.46}}, "segregation_energy_eV_negative_if_bound": {"r²SCAN": -2.38, "PBEsol": -2.21, "RPBE": -2.14}, "easiest_top_over_the_lowest_state_in_the_perfect_crystal_eV": {"r²SCAN": -1.57, "PBEsol": -1.43, "RPBE": -1.39}, "easiest_direction_less_the_perfect_crystal_eV": {"r²SCAN": 0.23, "PBEsol": 0.13, "RPBE": 0.04}, "agreement": "In r²SCAN and PBEsol the activation energy is higher along the boundary. In RPBE the difference is within 0.05 eV of zero. They span 0.19 eV, or 83% of the largest.", "with_the_segregation_energy_counted": {"about": "That difference plus the segregation energy is the change in the activation energy of the flux of F, while it's dilute and in equilibrium with the perfect crystal. A strongly bound one soon fills its sites, and then gains less.", "easiest_direction_less_the_perfect_crystal_eV": {"r²SCAN": -2.14, "PBEsol": -2.08, "RPBE": -2.11}, "agreement": "The methods agree on the sign. In r²SCAN, PBEsol and RPBE that flux has a lower activation energy along the boundary. They span 0.06 eV, or 3% of the largest."}, "log10_rates": {"about": "The common logarithm of (kT/h) exp(−E/kT), per second, with that activation energy as E. The prefactor is assumed, and entropies and correlation are left out, so it may be off by a few powers of ten.", "at_100_C": {"easiest direction": {"r²SCAN": 2.1, "PBEsol": 2.4, "RPBE": 2.8, "spread": 0.7}, "perfect crystal": {"r²SCAN": 5.2, "PBEsol": 4.1, "RPBE": 3.3, "spread": 1.9}}, "at_400_C": {"easiest direction": {"r²SCAN": 7.2, "PBEsol": 7.3, "RPBE": 7.5, "spread": 0.3}, "perfect crystal": {"r²SCAN": 8.9, "PBEsol": 8.3, "RPBE": 7.8, "spread": 1.1}}}}, "structures": {"of": "F as an interstitial, at the boundary, relaxed in r²SCAN", "cell_A": [[9.4523, 0.0, 0.0], [4.7262, 9.186, 0.0], [0.0, 0.0, 26.3686]], "boundary_at_z_A": 13.18, "symbols": "Mo Mo Mo Mo Mo Mo Mo Mo Mo Mo Mo Mo Mo Mo Mo Mo Mo Mo Mo Mo Mo Mo Mo Mo Mo Mo Mo Mo Mo Mo Mo Mo Mo Mo Mo Mo Mo Mo Mo Mo Mo Mo Mo Mo Mo Mo Mo Mo Mo Mo Mo Mo Mo Mo Mo Mo Mo Mo Mo Mo Mo Mo Mo Mo Mo Mo Mo Mo Mo Mo Mo Mo Mo Mo Mo Mo Mo Mo Mo Mo Mo Mo Mo Mo Mo Mo Mo Mo Mo Mo Mo Mo Mo Mo Mo Mo Mo Mo Mo Mo Mo Mo Mo Mo Mo Mo Mo Mo Mo Mo Mo Mo Mo Mo Mo Mo Mo Mo Mo Mo Mo Mo Mo Mo Mo Mo Mo Mo Mo Mo Mo Mo Mo Mo Mo Mo Mo Mo Mo Mo Mo Mo Mo Mo F", "lowest_form_A": [[0.13, 4.9, 0.52], [1.66, 7.1, 0.65], [2.12, 0.15, 1.61], [0.5, 2.29, 1.95], [-0.29, 6.89, 24.42], [1.33, 4.75, 24.76], [2.45, 2.51, 25.72], [0.92, 0.31, 25.84], [3.28, 4.9, 0.52], [4.81, 7.1, 0.65], [5.27, 0.15, 1.61], [3.65, 2.29, 1.95], [2.86, 6.89, 24.42], [4.48, 4.75, 24.76], [5.6, 2.51, 25.72], [4.07, 0.31, 25.84], [6.44, 4.9, 0.52], [7.96, 7.1, 0.65], [8.42, 0.15, 1.61], [6.8, 2.29, 1.95], [6.01, 6.89, 24.42], [7.63, 4.75, 24.76], [8.75, 2.51, 25.72], [7.22, 0.31, 25.84], [1.9, 4.44, 2.57], [0.33, 6.63, 3.03], [-1.15, 8.75, 3.64], [2.0, 1.77, 4.17], [0.39, 3.91, 4.69], [1.96, 6.07, 5.22], [0.4, 8.22, 5.78], [0.4, 1.2, 6.3], [1.97, 3.36, 6.85], [0.4, 5.52, 7.38], [-1.16, 7.67, 7.93], [1.99, 0.64, 8.44], [0.39, 2.79, 8.99], [1.95, 5.01, 9.52], [0.47, 7.11, 10.13], [0.45, 0.09, 10.52], [1.88, 2.27, 11.09], [0.25, 4.38, 11.6], [-0.84, 6.66, 12.55], [0.66, 8.88, 12.65], [1.42, 4.41, 13.77], [-0.39, 2.18, 14.09], [-0.53, 9.03, 14.81], [1.07, 6.9, 15.14], [-0.35, 4.79, 15.81], [1.22, 2.6, 16.28], [2.71, 0.45, 16.83], [-0.43, 7.44, 17.39], [1.18, 5.3, 17.91], [-0.39, 3.12, 18.44], [1.17, 0.96, 18.99], [1.17, 7.99, 19.52], [-0.4, 5.83, 20.07], [1.18, 3.66, 20.6], [2.75, 1.5, 21.15], [-0.4, 8.53, 21.68], [1.2, 6.38, 22.2], [-0.36, 4.17, 22.73], [1.12, 2.05, 23.34], [1.11, 9.04, 23.8], [5.05, 4.44, 2.57], [3.48, 6.63, 3.03], [2.0, 8.75, 3.64], [5.15, 1.76, 4.17], [3.54, 3.91, 4.69], [5.12, 6.07, 5.22], [3.55, 8.22, 5.78], [3.56, 1.2, 6.3], [5.12, 3.36, 6.86], [3.55, 5.52, 7.38], [1.98, 7.67, 7.93], [5.14, 0.65, 8.47], [3.53, 2.79, 8.99], [5.1, 4.99, 9.53], [3.61, 7.11, 10.11], [3.63, 0.1, 10.56], [5.03, 2.28, 11.22], [3.4, 4.42, 11.58], [2.28, 6.69, 12.5], [3.82, 8.86, 12.63], [4.6, 4.36, 13.72], [3.37, 2.21, 13.9], [2.59, 9.04, 14.77], [4.22, 6.93, 15.15], [2.81, 4.76, 15.82], [4.4, 2.58, 16.24], [5.88, 0.44, 16.85], [2.72, 7.44, 17.38], [4.33, 5.29, 17.91], [2.76, 3.12, 18.45], [4.32, 0.97, 18.99], [4.32, 7.99, 19.52], [2.76, 5.83, 20.07], [4.33, 3.66, 20.59], [5.9, 1.5, 21.15], [2.75, 8.52, 21.68], [4.36, 6.38, 22.2], [2.79, 4.18, 22.73], [4.27, 2.05, 23.34], [4.26, 9.04, 23.79], [8.2, 4.44, 2.57], [6.63, 6.63, 3.03], [5.15, 8.75, 3.64], [8.3, 1.76, 4.16], [6.7, 3.91, 4.69], [8.27, 6.07, 5.22], [6.7, 8.22, 5.77], [6.7, 1.2, 6.3], [8.27, 3.36, 6.85], [6.7, 5.52, 7.38], [5.13, 7.66, 7.91], [8.28, 0.65, 8.46], [6.69, 2.8, 9.0], [8.26, 4.99, 9.54], [6.76, 7.1, 10.1], [6.77, 0.12, 10.58], [8.18, 2.26, 11.24], [6.55, 4.41, 11.57], [5.44, 6.67, 12.46], [6.99, 8.7, 12.61], [7.72, 4.33, 13.74], [6.19, 2.06, 13.81], [5.69, 9.02, 14.78], [7.38, 6.91, 15.16], [5.97, 4.78, 15.81], [7.5, 2.58, 16.29], [9.01, 0.44, 16.85], [5.87, 7.45, 17.37], [7.48, 5.29, 17.92], [5.92, 3.12, 18.46], [7.47, 0.96, 19.0], [7.47, 7.99, 19.52], [5.91, 5.84, 20.07], [7.48, 3.66, 20.6], [9.05, 1.5, 21.14], [5.9, 8.53, 21.68], [7.51, 6.38, 22.2], [5.94, 4.18, 22.73], [7.42, 2.05, 23.34], [7.41, 9.04, 23.79], [1.52, 1.51, 13.18]], "top_of_the_easiest_route_A": [[0.13, 4.9, 0.52], [1.66, 7.1, 0.65], [2.12, 0.15, 1.61], [0.5, 2.29, 1.95], [-0.29, 6.89, 24.42], [1.33, 4.75, 24.76], [2.45, 2.51, 25.72], [0.92, 0.31, 25.84], [3.28, 4.9, 0.52], [4.81, 7.1, 0.65], [5.27, 0.15, 1.61], [3.65, 2.29, 1.95], [2.86, 6.89, 24.42], [4.48, 4.75, 24.76], [5.6, 2.51, 25.72], [4.07, 0.31, 25.84], [6.44, 4.9, 0.52], [7.96, 7.1, 0.65], [8.42, 0.15, 1.61], [6.8, 2.29, 1.95], [6.01, 6.89, 24.42], [7.63, 4.75, 24.76], [8.75, 2.51, 25.72], [7.22, 0.31, 25.84], [1.89, 4.45, 2.57], [0.32, 6.65, 3.02], [-1.16, 8.77, 3.63], [1.99, 1.79, 4.16], [0.38, 3.94, 4.68], [1.95, 6.1, 5.2], [0.39, 8.26, 5.76], [0.39, 1.25, 6.29], [1.95, 3.41, 6.84], [0.38, 5.57, 7.35], [-1.19, 7.73, 7.89], [1.95, 0.72, 8.45], [0.36, 2.87, 8.98], [1.94, 5.04, 9.52], [0.44, 7.2, 10.01], [0.42, 0.22, 10.57], [1.86, 2.34, 11.23], [0.27, 4.51, 11.56], [-1.1, 6.78, 12.0], [0.54, 8.82, 12.63], [1.48, 4.26, 13.72], [-0.03, 1.97, 13.82], [-0.53, 9.04, 14.83], [1.12, 6.84, 15.18], [-0.27, 4.64, 15.84], [1.26, 2.5, 16.25], [2.74, 0.43, 16.89], [-0.4, 7.39, 17.42], [1.21, 5.23, 17.92], [-0.37, 3.06, 18.46], [1.19, 0.92, 19.0], [1.2, 7.94, 19.52], [-0.38, 5.78, 20.08], [1.19, 3.62, 20.6], [2.76, 1.47, 21.16], [-0.39, 8.5, 21.69], [1.22, 6.35, 22.21], [-0.36, 4.15, 22.74], [1.13, 2.04, 23.34], [1.12, 9.02, 23.8], [5.04, 4.45, 2.57], [3.47, 6.65, 3.03], [1.99, 8.77, 3.63], [5.14, 1.79, 4.16], [3.53, 3.94, 4.68], [5.1, 6.1, 5.2], [3.54, 8.26, 5.77], [3.54, 1.25, 6.29], [5.1, 3.41, 6.84], [3.53, 5.57, 7.36], [1.97, 7.73, 7.9], [5.11, 0.72, 8.44], [3.51, 2.88, 8.98], [5.08, 5.04, 9.52], [3.57, 7.18, 10.08], [3.58, 0.23, 10.52], [5.01, 2.33, 11.22], [3.4, 4.49, 11.62], [2.09, 6.69, 12.42], [3.73, 8.85, 12.63], [4.73, 4.26, 13.72], [3.08, 2.09, 13.85], [2.61, 8.95, 14.81], [4.26, 6.8, 15.08], [2.86, 4.68, 15.79], [4.42, 2.52, 16.25], [5.89, 0.4, 16.86], [2.75, 7.37, 17.37], [4.35, 5.23, 17.91], [2.78, 3.08, 18.46], [4.35, 0.92, 19.0], [4.33, 7.94, 19.53], [2.77, 5.78, 20.08], [4.34, 3.62, 20.6], [5.91, 1.47, 21.16], [2.76, 8.5, 21.68], [4.36, 6.35, 22.21], [2.79, 4.15, 22.74], [4.28, 2.04, 23.35], [4.27, 9.03, 23.8], [8.19, 4.45, 2.57], [6.62, 6.65, 3.02], [5.14, 8.77, 3.63], [8.29, 1.79, 4.16], [6.68, 3.94, 4.68], [8.25, 6.1, 5.2], [6.69, 8.26, 5.76], [6.69, 1.25, 6.29], [8.25, 3.4, 6.83], [6.67, 5.57, 7.35], [5.11, 7.73, 7.91], [8.25, 0.71, 8.46], [6.66, 2.86, 8.99], [8.23, 5.02, 9.48], [6.72, 7.2, 10.03], [6.72, 0.19, 10.59], [8.17, 2.31, 11.19], [6.52, 4.46, 11.57], [5.19, 6.72, 12.26], [6.88, 8.95, 12.59], [7.86, 3.93, 13.68], [6.22, 2.0, 13.81], [5.78, 8.95, 14.8], [7.42, 6.99, 15.45], [6.0, 4.67, 15.86], [7.56, 2.48, 16.26], [9.04, 0.38, 16.84], [5.88, 7.39, 17.43], [7.51, 5.21, 17.95], [5.93, 3.06, 18.47], [7.5, 0.91, 19.0], [7.49, 7.95, 19.54], [5.92, 5.78, 20.09], [7.5, 3.61, 20.61], [9.06, 1.47, 21.16], [5.91, 8.5, 21.69], [7.52, 6.35, 22.21], [5.94, 4.15, 22.74], [7.43, 2.03, 23.34], [7.42, 9.03, 23.8], [7.75, 5.99, 13.75]]}, "run_times": ["search for forms and paths on the learned potential PET-MAD, 23 runs (127 to 145 atoms): 2 to 994 s each on 8 vCPUs (AMD EPYC, Intel Xeon).", "search for forms and paths on the learned potential PET-MAD, 2 runs (143 to 145 atoms): 4,555 to 5,665 s each on 16 vCPUs (AMD EPYC).", "force constants on the learned potential PET-MAD, from which DFT's optimiser starts, 12 runs (144 to 145 atoms): 33 to 137 s each on 8 vCPUs (AMD EPYC, Intel Xeon).", "r²SCAN relaxations of forms, paths and saddles in the DFT code, 18 runs (144 to 145 atoms): 14 to 239 s each on one H100.", "r²SCAN single point, with a search for lower electronic states, in the DFT code, 12 runs (144 to 145 atoms): 65 to 82 s each on one H100.", "PBEsol stresses of the perfect crystal, for its lattice, in the DFT code (1 atoms): 5 s on 16 vCPUs (AMD EPYC).", "PBEsol single point, with a search for lower electronic states, in the DFT code, 4 runs (144 to 145 atoms): 31 to 39 s each on one H100.", "RPBE stresses of the perfect crystal, for its lattice, in the DFT code (1 atoms): 4 s on 16 vCPUs (AMD EPYC).", "RPBE single point, with a search for lower electronic states, in the DFT code, 4 runs (144 to 145 atoms): 31 to 39 s each on one H100.", "r²SCAN single point, with a search for lower electronic states, in the DFT code, 2 runs (128 to 144 atoms): 310 to 1,198 s each on 16 vCPUs (AMD EPYC).", "PBEsol single point, with a search for lower electronic states, in the DFT code, 2 runs (128 to 144 atoms): 219 to 1,254 s each on 16 vCPUs (AMD EPYC, Intel Xeon).", "RPBE single point, with a search for lower electronic states, in the DFT code, 2 runs (128 to 144 atoms): 174 to 1,081 s each on 16 vCPUs (AMD EPYC, Intel Xeon).", "r²SCAN relaxations of forms, paths and saddles in the DFT code, 5 runs (128 to 129 atoms): 167 to 775 s each on 16 vCPUs (AMD EPYC).", "r²SCAN single point, with a search for lower electronic states, in the DFT code, 3 runs (128 to 129 atoms): 37 to 40 s each on one H200.", "PBEsol single point, with a search for lower electronic states, in the DFT code, 3 runs (128 to 129 atoms): 29 to 32 s each on one H200.", "RPBE single point, with a search for lower electronic states, in the DFT code, 3 runs (128 to 129 atoms): 16 to 25 s each on one H200.", "r²SCAN relaxations of forms, paths and saddles in the DFT code, in which at least one calculation stopped for want of memory, 5 runs: 123 to 433 s each on 8 vCPUs (AMD EPYC).", "r²SCAN relaxations of forms, paths and saddles in the DFT code (129 atoms): 398 s on 32 vCPUs (AMD EPYC)."]}